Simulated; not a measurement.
{"formula": "Cs6RaI8", "space_group": "R-3", "property": "orbital make-up of the electronic states", "method": {"name": "r²SCAN+rVV10, with Löwdin's projections of the states", "program": "our DFT code", "known_error": "In our tests on 61 crystals, our DFT code and VASP agreed within 0.05 eV on a centre and 1 point on a share nine times in ten, but another choice of orbitals often changes a share by 10 to 60% of itself, and typically moves a centre by 0.1 eV, or by 0.3 for an early metal's d and 0.7 for a metal's p."}, "notes": ["Our DFT code projects the states on free atoms' orbitals, made orthogonal by Löwdin's method, and our own script averages over energy, so counts and shares are approximate.", "A shell's centre is the mean energy of the middle 80% of its filled states, over all its element's atoms, and its marks are the means around their 10% and 90% points. Its count includes its share of the bonds, so a formally empty shell has one too.", "Energies are from the valence-band top, and states are counted down to −17 eV. A shell may have gaps between its marks, so its centre is a mean and needn't be a level. Weight in a distant band can pull a mark far out, and the centre too.", "The shares of the highest filled and the lowest empty state are means over any states that are degenerate with them. Those within 0.3 eV can differ, since a flatter band nearby can outweigh that state.", "The empty d shell of Ra is projected on for the shares, and not for the counts.", "The empty d shell of Cs isn't projected on, so the other atoms' shares take in part of that weight.", "The d shell of Ra is wide enough to take in part of the neighbours' states, so its weight in the filled states can be too high.", "These states are calculated without spin–orbit coupling, which would split Cs 5p and I 5p.", "The remaining notes are on the crystal's structure and ground state.", "Nearly all the compounds of Ra from which the hull is built are copies of like elements' compounds, so a missing competing phase is likelier than usual.", "The gap of a halide in r²SCAN+rVV10 is typically 25 to 35% too narrow, by our tests.", "With spin–orbit coupling a gap in r²SCAN+rVV10 is usually too narrow, so it needn't be nearer the real one than the gap without."], "caution": "Some of these results are doubtful; see the notes after them.", "values": {"filled_shells": {"Cs 5p": {"electrons_per_atom": 6.0, "centre_eV": -7.15, "lower_mark_eV": -7.3, "upper_mark_eV": -7.0}, "I 5p": {"electrons_per_atom": 5.8, "centre_eV": -0.66, "lower_mark_eV": -1.2, "upper_mark_eV": -0.1}}, "shares_within_0.3_eV_of_the_valence_band_top_percent": {"I 5p": 97, "the rest": 3}, "shares_within_0.3_eV_of_the_conduction_band_bottom_percent": {"I 5p": 2, "the rest": 97}, "shares_of_the_highest_filled_state_percent": {"I 5p": 97, "the rest": 3}, "shares_of_the_lowest_empty_state_percent": {"the rest": 100}}, "structure": {"cell": {"a": 11.221, "c": 22.446}, "sites": [["Cs", "18f", 0.0127, 0.4024, 0.9215], ["Ra", "3a", 0, 0, 0], ["I", "6c", 0, 0, 0.3404], ["I", "18f", 0.0068, 0.262, 0.0869]], "relaxed_in": "r²SCAN+rVV10", "starting_structure": "a guess, made by putting other elements into another crystal's structure, with its cell estimated from like compounds, by learned potentials and a fit to DFT's volumes"}, "ground_state": {"method": "r²SCAN+rVV10", "program": "our DFT code", "energy_above_hull_meV_per_atom": 52, "magnetic_order": "none"}, "notes_on_the_results": {"notes": ["The highest energy at which Cs 5p holds most of the states is −6.96 eV, and the next band begins 5.40 eV above that.", "The rest of the states lies in shells that aren't named, such as most elements' outer s, or in no orbital, as between the atoms. At the conduction-band bottom it is so large that the named shells are a poor description. Most metals' empty p shells aren't projected on, so their neighbours' counts and shares take in part of that weight."]}, "run_times": {"this_property": ["Our DFT code, r²SCAN+rVV10 single point with density of states, 2 runs (15 atoms, 3×3×3 k-mesh, 7×7×7 k-mesh for the density of states): 79 to 91 s each on 16 vCPUs (Intel Xeon).", "Of these, the runs added for the analysis of the shells (methods run: r²SCAN+rVV10) used 24 vCPU-minutes.", "Of these, the runs added for the analysis of the band edges (methods run: r²SCAN+rVV10) used 21 vCPU-minutes.", "A calculation may also rest on runs that weren't added for it."]}}